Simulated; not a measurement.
{"series": "Clusters of 2 atoms on Si(100)-(2×1), with one OH and one H on each dimer, and every OH on the same side of the row", "what_changes": "the metal", "about": "These values are gathered from the members' own records, and the series may have further members that aren't given here. A pair of members is compared in the methods that have both. The methods disagree on it if two put it in opposite orders, each by more than any stated margin, and it's otherwise too close to tell if one is within that margin. Signs are counted likewise. A percentage is null where the mean size is within the margin. Agreement between methods doesn't show that they're right.", "quantities": [{"quantity": "binding per atom, against lone adatoms, in eV", "methods_and_checks": ["Slab DFT in our DFT code, on the lowest flat and heaped clusters that a search with learned potentials and DFT found. Each semilocal method relaxed those, and any hybrid's or VASP's values are single points. A positive binding is a gain. One that breaks or much stretches a bond of the slab counts as reacted, and is used only where no other was found, or where most clusters react. A cluster is heaped if an atom sits on top of others, or stands over 1.2 Å above one and clearly further from the slab, so an upright one counts. Any other is called flat, and can be tilted, puckered or even three-dimensional. Either may be a saddle. This method missed our own marks against measurements. In r²SCAN+rVV10, dimers' binding on metals had a median error of 47% (0.09 eV; always guessing the measured median gives 34%), too strong in 6 of 14, with the right sign in 10 of 11 changes over 0.1 eV. Lone atoms' binding, nearly all on metals, had a median error of 26% (0.53 eV; always guessing the measured median gives 15%), too strong in 21 of 26, with the right sign in 48 of 62 changes over 0.1 eV. Whether the flat cluster of six is the lower gave the observed wetting in 50 of 59 pairs, and wrongly said 'wets' in 9 and 'does not wet' in 0, while guessing that metals alone are wetted gets 50. No nitride, silica or passivated face was among these. The search can miss a form's lowest cluster, and the slab, its mesh or a sheet's cell can be too small. A search of twice the effort from another seed, on 25 random pairs whose surface mostly stays intact, ended over 0.1 eV lower for 8 of 129 structures and as much higher for 1 (by at most 1.2 eV, or 11% of that one's binding against free atoms). It found 6 forms that the first hadn't, and missed 3. With a denser mesh (and a metal one layer thicker) or a wider sheet, the binding per atom of 12 clusters of four against free atoms moved by at most 0.09 eV (2%). Heaped less flat moved by at most 0.11 eV (10% of its mean size), but for one case whose new search missed the lowest heap, by 2.0 eV."], "members": [{"member": "Co", "note": "The surface reacts, and a lower structure may well have been missed.", "r²SCAN+rVV10": -0.27, "PBEsol": -0.49, "HSE06+D3(BJ)": -0.03}, {"member": "Cu", "note": "In r²SCAN+rVV10 the lone adatom has sunk into the surface, while 2 of the 2 atoms of the cluster that the energies use lie over 1.5 Å higher. So its bindings against lone adatoms include the cost of bringing those up, and don't say how atoms bind when they meet on top of the surface. Its heaped form reaches 2.1 Å deeper than the flat one, into the surface or a hollow of it, and so isn't a mound on top. Its own record lists doubts.", "r²SCAN+rVV10": 0.25, "PBEsol": 0.06, "rev-vdW-DF2": 0.39, "HSE06+D3(BJ)": 0.3}, {"member": "Ir", "note": "The cluster that the energies use lies wholly beneath the slab's top layer, so they say nothing of how the metal binds to this surface or wets it. The surface reacts, and a lower structure may well have been missed.", "r²SCAN+rVV10": 0.22, "PBEsol": 0.14, "rev-vdW-DF2": 0.42, "HSE06+D3(BJ)": 0.35}, {"member": "Mo", "note": "The cluster that the energies use lies wholly beneath the slab's top layer, so they say nothing of how the metal binds to this surface or wets it. The surface reacts, and a lower structure may well have been missed.", "r²SCAN+rVV10": 0.19, "PBEsol": 0.25, "rev-vdW-DF2": 0.28, "HSE06+D3(BJ)": 0.12}, {"member": "Rh", "note": "The cluster that the energies use lies wholly beneath the slab's top layer, so they say nothing of how the metal binds to this surface or wets it. The surface reacts, and a lower structure may well have been missed.", "r²SCAN+rVV10": 0.18, "PBEsol": 0.13, "rev-vdW-DF2": 0.19, "HSE06+D3(BJ)": 0.28}, {"member": "Ru", "note": "The cluster that the energies use lies wholly beneath the slab's top layer, so they say nothing of how the metal binds to this surface or wets it. The surface reacts, and a lower structure may well have been missed.", "r²SCAN+rVV10": 0.38, "PBEsol": 0.56, "rev-vdW-DF2": 0.38, "HSE06+D3(BJ)": 0.52}, {"member": "W", "note": "The cluster that the energies use lies wholly beneath the slab's top layer, so they say nothing of how the metal binds to this surface or wets it. The surface reacts, and a lower structure may well have been missed.", "r²SCAN+rVV10": 0.25, "PBEsol": 0.33, "rev-vdW-DF2": 0.34, "HSE06+D3(BJ)": 0.22}], "agreement": {"margin": 0.04, "all methods": {"on_each_member's_sign": {"agree": 6, "disagree": 0, "too_close_to_tell": 1}, "on_each_pair's_order": {"agree": 9, "disagree": 7, "too_close_to_tell": 5}}, "PBEsol against r²SCAN+rVV10": {"on_each_member's_sign": {"agree": 7, "disagree": 0}, "on_each_pair's_order": {"agree": 13, "disagree": 2, "too_close_to_tell": 6}, "mean_difference": -0.0314, "mean_absolute_difference_as_percent_of_the_mean_size": 49.4, "mean_absolute_difference_in_changes_between_members_as_percent_of_their_mean_size": 87.4}, "HSE06+D3(BJ) against r²SCAN+rVV10": {"on_each_member's_sign": {"agree": 6, "disagree": 0, "too_close_to_tell": 1}, "on_each_pair's_order": {"agree": 13, "disagree": 1, "too_close_to_tell": 7}, "mean_difference": 0.08, "mean_absolute_difference_as_percent_of_the_mean_size": 43.7, "mean_absolute_difference_in_changes_between_members_as_percent_of_their_mean_size": 62.8}, "rev-vdW-DF2 against r²SCAN+rVV10": {"on_each_member's_sign": {"agree": 6, "disagree": 0}, "on_each_pair's_order": {"agree": 6, "disagree": 0, "too_close_to_tell": 9}, "mean_difference": 0.0883, "mean_absolute_difference_as_percent_of_the_mean_size": 36.1, "mean_absolute_difference_in_changes_between_members_as_percent_of_their_mean_size": 114.9}}}, {"quantity": "energy per atom over the bulk metal, in eV", "methods_and_checks": ["Slab DFT in our DFT code, on the lowest flat and heaped clusters that a search with learned potentials and DFT found. Each semilocal method relaxed those, and any hybrid's or VASP's values are single points. A positive binding is a gain. One that breaks or much stretches a bond of the slab counts as reacted, and is used only where no other was found, or where most clusters react. A cluster is heaped if an atom sits on top of others, or stands over 1.2 Å above one and clearly further from the slab, so an upright one counts. Any other is called flat, and can be tilted, puckered or even three-dimensional. Either may be a saddle. This method missed our own marks against measurements. In r²SCAN+rVV10, dimers' binding on metals had a median error of 47% (0.09 eV; always guessing the measured median gives 34%), too strong in 6 of 14, with the right sign in 10 of 11 changes over 0.1 eV. Lone atoms' binding, nearly all on metals, had a median error of 26% (0.53 eV; always guessing the measured median gives 15%), too strong in 21 of 26, with the right sign in 48 of 62 changes over 0.1 eV. Whether the flat cluster of six is the lower gave the observed wetting in 50 of 59 pairs, and wrongly said 'wets' in 9 and 'does not wet' in 0, while guessing that metals alone are wetted gets 50. No nitride, silica or passivated face was among these. The search can miss a form's lowest cluster, and the slab, its mesh or a sheet's cell can be too small. A search of twice the effort from another seed, on 25 random pairs whose surface mostly stays intact, ended over 0.1 eV lower for 8 of 129 structures and as much higher for 1 (by at most 1.2 eV, or 11% of that one's binding against free atoms). It found 6 forms that the first hadn't, and missed 3. With a denser mesh (and a metal one layer thicker) or a wider sheet, the binding per atom of 12 clusters of four against free atoms moved by at most 0.09 eV (2%). Heaped less flat moved by at most 0.11 eV (10% of its mean size), but for one case whose new search missed the lowest heap, by 2.0 eV."], "members": [{"member": "Co", "note": "The surface reacts, and a lower structure may well have been missed.", "r²SCAN+rVV10": 1.44, "PBEsol": 1.15, "rev-vdW-DF2": 1.4}, {"member": "Cu", "note": "Its heaped form reaches 2.1 Å deeper than the flat one, into the surface or a hollow of it, and so isn't a mound on top. Its own record lists doubts.", "r²SCAN+rVV10": 1.56, "PBEsol": 1.38, "rev-vdW-DF2": 1.38}, {"member": "Ir", "note": "The cluster that the energies use lies wholly beneath the slab's top layer, so they say nothing of how the metal binds to this surface or wets it. The surface reacts, and a lower structure may well have been missed.", "r²SCAN+rVV10": 1.19, "PBEsol": 0.96, "rev-vdW-DF2": 1.12}, {"member": "Mo", "note": "The cluster that the energies use lies wholly beneath the slab's top layer, so they say nothing of how the metal binds to this surface or wets it. The surface reacts, and a lower structure may well have been missed.", "r²SCAN+rVV10": 2.17, "PBEsol": 1.78, "rev-vdW-DF2": 2.15}, {"member": "Rh", "note": "The cluster that the energies use lies wholly beneath the slab's top layer, so they say nothing of how the metal binds to this surface or wets it. The surface reacts, and a lower structure may well have been missed.", "r²SCAN+rVV10": 0.66, "PBEsol": 0.42, "rev-vdW-DF2": 0.71}, {"member": "Ru", "note": "The cluster that the energies use lies wholly beneath the slab's top layer, so they say nothing of how the metal binds to this surface or wets it. The surface reacts, and a lower structure may well have been missed.", "r²SCAN+rVV10": 0.53, "PBEsol": 0.37, "rev-vdW-DF2": 0.61}, {"member": "W", "note": "The cluster that the energies use lies wholly beneath the slab's top layer, so they say nothing of how the metal binds to this surface or wets it. The surface reacts, and a lower structure may well have been missed.", "r²SCAN+rVV10": 3.01, "PBEsol": 2.53, "rev-vdW-DF2": 2.91}], "agreement": {"margin": 0.04, "all methods": {"on_each_member's_sign": {"agree": 7, "disagree": 0}, "on_each_pair's_order": {"agree": 20, "disagree": 0, "too_close_to_tell": 1}}, "PBEsol against r²SCAN+rVV10": {"on_each_member's_sign": {"agree": 7, "disagree": 0}, "on_each_pair's_order": {"agree": 21, "disagree": 0}, "mean_difference": -0.281, "mean_absolute_difference_as_percent_of_the_mean_size": 18.7, "mean_absolute_difference_in_changes_between_members_as_percent_of_their_mean_size": 13.3}, "rev-vdW-DF2 against r²SCAN+rVV10": {"on_each_member's_sign": {"agree": 7, "disagree": 0}, "on_each_pair's_order": {"agree": 20, "disagree": 0, "too_close_to_tell": 1}, "mean_difference": -0.04, "mean_absolute_difference_as_percent_of_the_mean_size": 5.1, "mean_absolute_difference_in_changes_between_members_as_percent_of_their_mean_size": 10.4}}}]}